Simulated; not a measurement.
{"formula": "MnFe2Rh3", "space_group": "P4/mmm", "property": "Bader charges", "method": {"name": "r²SCAN, with Bader's analysis of the density", "program": "our DFT code", "known_error": "In our tests on over 100 crystals, our DFT code's and VASP's mean charges of an element differed by 0.01 e in the median, and by about 0.3 e at most, in perchlorates, where our DFT code's match a calculation with all the electrons."}, "notes": ["Sites are numbered by element in the order of the structure's list, and are given only where an element's atoms differ by 0.05 e or more.", "A Bader charge is not an oxidation state: in a salt it's usually smaller, and in an alloy it also counts how the atoms share the space.", "Our own script averages the atoms' charges, and gives any maximum of the density on a bond between two like atoms of a non-metal or metalloid to those atoms.", "Electrons between the atoms, as in an electride, count as an atom's unless the density has a maximum there.", "The remaining notes are on the crystal's structure and ground state.", "r²SCAN can give a metal moments that are too large, or that the real one lacks, and can choose the wrong order."], "caution": "The crystal's structure or ground state is in some doubt; see the notes after the results.", "values": {"mean_charges_e": {"Mn": 0.79, "Fe": 0.71, "Rh": -0.73}, "charges_of_unlike_sites_e": {"Rh1": -0.66, "Rh2": -0.77}, "mean_basin_volumes_Å3": {"Mn": 10.8, "Fe": 10.3, "Rh": 17.0}}, "structure": {"cell": {"a": 3.01, "c": 9.094}, "sites": [["Mn", "1a", 0, 0, 0], ["Fe", "2g", 0, 0, 0.333], ["Rh", "1d", 0.5, 0.5, 0.5], ["Rh", "2h", 0.5, 0.5, 0.1762]], "relaxed_in": "r²SCAN", "starting_structure": "a guess, made by putting other elements into another crystal's structure, and relaxing or resizing it with learned potentials"}, "ground_state": {"method": "r²SCAN", "program": "our DFT code", "energy_above_hull_meV_per_atom": 0, "magnetic_order": "ferromagnetic"}, "notes_on_the_results": {"notes": ["The remaining notes are on the crystal's structure and ground state.", "The ground state leaves out spin–orbit coupling, which is strong on Rh, and can change or remove the moments, and with them the order and any gap."]}, "run_times": {"this_property": ["Our DFT code, r²SCAN single point with Bader charges (6 atoms, 1,024 k-points, spin-polarised): 63 s on 4 vCPUs (AMD EPYC)."]}}